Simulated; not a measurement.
{"formula": "Ba3BiP", "space_group": "Pnma", "property": "pair of antisites", "of": {"defect": "Ba and Bi on each other's sites", "charge": 0}, "method": {"name": "r²SCAN+rVV10 supercell, relaxed in a fixed cell", "program": "dft", "known_error": "It wasn't checked against measurement; in our tests larger cells changed it by up to 0.52 eV, and may change it by more where the two atoms aren't neighbours or leave their sites."}, "notes": ["Only the neutral defect was calculated, though in a crystal with a gap a charged one may cost less.", "An element's sites are numbered in the order in which the structure lists them.", "The values leave out spin–orbit coupling."], "caution": "The crystal's structure or ground state is in some doubt; see the notes after the results.", "structure": {"cell": {"a": 8.824, "b": 11.883, "c": 8.239}, "sites": [["Ba", "4c", 0.0473, 0.25, 0.1125], ["Ba", "8d", 0.1937, 0.0573, 0.6896], ["Bi", "4c", 0.427, 0.25, 0.9758], ["P", "4a", 0, 0, 0]], "relaxed_in": "r²SCAN+rVV10", "starting_structure": "a guess, made by putting other elements into another crystal's structure, and relaxing or resizing it with learned potentials"}, "values": {"energy_to_exchange_two_nearby_atoms_eV": null}, "ground_state": {"method": "r²SCAN+rVV10", "program": "dft", "energy_above_hull_meV_per_atom": 0, "magnetic_order": "none"}, "notes_on_the_results": {"notes": ["Its energy isn't settled. Of the 37 atoms over 5.3 Å away, it moves 6 by more than the 0.5 Å that is allowed. The largest such move is Bi's 1.08 Å, so the supercell may be too small for it, or the crystal unstable. In a supercell of 60 atoms that repeats every 12.1 Å, the calculation gave 4.42 eV for the exchange of Ba2–Bi (4.19 Å). A lone swap's energy in this crystal may be very different, so nothing here counts as a value. Ba1–Bi (3.55 Å), Ba1–Bi (3.53 Å), Ba2–Bi (3.88 Å) and Ba2–Bi (3.55 Å) don't count, since on relaxing one of the two atoms goes back to its own site. But the exchange of Ba1–Bi (3.55 Å) then leaves another defect, with an atom of Ba 2.2 Å from the nearest Ba site. That takes only about 1.5 eV, on the relaxation's k-points and with no further check, so the crystal may disorder more easily than its swap suggests.", "The remaining notes are on the crystal's structure and ground state.", "Learned potentials relaxed some other structures of this formula and put them higher, and DFT didn't calculate them, so one may still be lower.", "Spin–orbit coupling narrows the gap in r²SCAN+rVV10 little, if at all. In our tests on such compounds of Pb, Bi or Po, that gap was typically 20 to 30% narrower than HSE06's, which may itself be too wide."]}, "run_times": {"this_property": ["The learned potential PET-OMat, relaxations of a supercell with an antisite pair, 2 runs (60 atoms): 57 s (4 defect positions) and 79 s (3 defect positions) on 16 vCPUs.", "r²SCAN+rVV10 relaxation in a fixed cell, 16 runs (60 atoms, 6 k-points): from 2.0 min (10 steps) to 9.5 min (29 steps) on 16 vCPUs, summing to 78 min.", "r²SCAN+rVV10 single point, 18 runs: from 27 s (20 atoms, 54 k-points) to 9.5 min (60 atoms, 6 k-points, spin-polarised) on 16 vCPUs (Intel Xeon), summing to 64 min.", "r²SCAN+rVV10 single point (20 atoms, 18 k-points): 22 s on 4 vCPUs (Intel Xeon).", "Together these used 38 vCPU-hours.", "Its runs, timed or not, include those on the perfect crystal."]}}